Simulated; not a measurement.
{"series": "Adsorption of compounds of B on amorphous HfO₂ with 6.7 OH per nm²", "what_changes": "the ligands", "about": "These values are gathered from the members' own records, and the series may have further members that aren't given here. A pair of members is compared in the methods that have both. The methods disagree on it if two put it in opposite orders, each by more than any stated margin, and it's otherwise too close to tell if one is within that margin. Signs are counted likewise. A percentage is null where the mean size is within the margin. Agreement between methods doesn't show that they're right.", "quantities": [{"quantity": "adsorption energy, in eV", "methods_and_checks": ["Plane-wave PAW DFT, with one adsorbate in a periodic slab's cell. A learned potential proposed the poses, r²SCAN+rVV10 relaxed the best, and the other functionals took its lowest structure, which they relaxed again on metals and left as it was elsewhere, so another form may be lower in them. Each value is for the lowest structure found in which the adsorbate stays whole, counted from the clean slab and the free adsorbate, and is negative for binding. A member that reacted in every start, or in effect in its lowest structure, is missing. Reactions weren't searched for and no barrier was calculated, so a member with no remark on a lower product may be only metastable too. Members can also differ in their cell, as each one's coverage shows, and unlike surfaces in their slab's thickness and in how fully they're ended."], "members": [{"member": "BH3", "note": "0.8 per nm²; B bonded to the surface's O at 1.51 Å, reaching below the outermost atoms; counted from the monomer, though its vapour can be largely dimers; its class is unchecked against measurements", "r²SCAN+rVV10": -1.96, "rev-vdW-DF2": -1.76, "RPBE-D3": -1.6, "HSE06-D3": -2.02, "ωB97M-V": -1.84}, {"member": "BF3", "note": "0.8 per nm²; B bonded to the surface's O at 1.43 Å, hydrogen-bonded, with 1 O–H bond of the slab opened, reaching below the outermost atoms; its class is unchecked against measurements", "r²SCAN+rVV10": -2.0, "rev-vdW-DF2": -1.72, "RPBE-D3": -1.38, "HSE06-D3": -1.94, "ωB97M-V": -1.93}, {"member": "BCl3", "note": "0.8 per nm²; B bonded to the surface's O at 1.40 Å, hydrogen-bonded, with 1 O–H bond of the slab opened, reaching below the outermost atoms; its class is unchecked against measurements", "r²SCAN+rVV10": -2.25, "rev-vdW-DF2": -1.99, "RPBE-D3": -1.75, "HSE06-D3": -2.41, "ωB97M-V": -2.25}, {"member": "BMe3", "note": "0.8 per nm²; B bonded to the surface's O at 1.65 Å; its class is unchecked against measurements", "r²SCAN+rVV10": -0.82, "rev-vdW-DF2": -0.67, "RPBE-D3": -0.65, "HSE06-D3": -0.9, "ωB97M-V": -0.84}], "agreement": {"margin": 0.05, "all methods": {"on_each_member's_sign": {"agree": 4, "disagree": 0}, "on_each_pair's_order": {"agree": 5, "disagree": 1}}, "rev-vdW-DF2 against r²SCAN+rVV10": {"on_each_member's_sign": {"agree": 4, "disagree": 0}, "on_each_pair's_order": {"agree": 5, "disagree": 0, "too_close_to_tell": 1}, "mean_difference": 0.222, "mean_absolute_difference_as_percent_of_the_mean_size": 12.7, "mean_absolute_difference_in_changes_between_members_as_percent_of_their_mean_size": 10.4}, "RPBE-D3 against r²SCAN+rVV10": {"on_each_member's_sign": {"agree": 4, "disagree": 0}, "on_each_pair's_order": {"agree": 5, "disagree": 0, "too_close_to_tell": 1}, "mean_difference": 0.412, "mean_absolute_difference_as_percent_of_the_mean_size": 23.5, "mean_absolute_difference_in_changes_between_members_as_percent_of_their_mean_size": 34.4}, "HSE06-D3 against r²SCAN+rVV10": {"on_each_member's_sign": {"agree": 4, "disagree": 0}, "on_each_pair's_order": {"agree": 5, "disagree": 0, "too_close_to_tell": 1}, "mean_difference": -0.06, "mean_absolute_difference_as_percent_of_the_mean_size": 5.1, "mean_absolute_difference_in_changes_between_members_as_percent_of_their_mean_size": 15.7}, "ωB97M-V against r²SCAN+rVV10": {"on_each_member's_sign": {"agree": 4, "disagree": 0}, "on_each_pair's_order": {"agree": 5, "disagree": 0, "too_close_to_tell": 1}, "mean_difference": 0.0425, "mean_absolute_difference_as_percent_of_the_mean_size": 3.0, "mean_absolute_difference_in_changes_between_members_as_percent_of_their_mean_size": 11.3}}}]}